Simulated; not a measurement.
{"reaction": "AlH(CH3)2 + (CH3)3CNH2 → Al((CH3)3CNH)(CH3)2 + H2", "what": "Protolysis in the gas: the (CH3)3CNH of (CH3)3CNH2 takes the place of H on Al, and that leaves with its H.", "about": "One reaction of two uncharged molecules in the gas. The first is a precursor for atomic layer or chemical vapour deposition, a fragment of one or the product of its earlier exchanges, and the other a co-reactant, etchant, by-product or radical that it may meet. Such reactions run where doses overlap, and are only analogues of those on a surface. The reaction was listed by rule, so the same pair may react faster in another way, and its molecules may never have been made. Each is taken as a monomer, though some, such as BH3 and many of Al's, dimerise. Formulas show which atoms are joined, and no multiple bonds.", "method": {"program": "PySCF 2.15.1, in Gaussian basis sets with density fitting. Elements beyond Kr have scalar-relativistic core potentials, and lighter ones no relativity.", "search": "The learned potential OrbMol-v2 searched each molecule's shapes, conformers and spins. It sought the path from random guesses with the bonds half made, and by drawing the free molecules together, and followed each saddle down on both sides. Isomers of one complex are taken to interconvert freely.", "structures": "The lowest few forms of each molecule and the lowest path's saddles were relaxed in ωB97X-D3(BJ), in def2-TZVP with def2-SVP on C and H. So were that path's intermediates, and the reactants' complex and the deepest one where the potential binds them by over 34 kJ/mol, in one whole spin. That functional also gave the harmonic vibrations (by finite differences), the dipoles, the Mayer bond orders and the Hirshfeld charges, whose free atoms are spherical, spin-restricted Hartree–Fock ones.", "energies": "Single points on those structures in def2-TZVPD, with no counterpoise correction. ωB97M-V is the main method, and each molecule has the spin that is lowest in it. Open shells are unrestricted, and so is a singlet saddle, pair's complex or molecule with a partly filled d shell, where ωB97X-D3(BJ) finds that lower. Those states were tested for stability only in that functional, from which the others start. The d⁰ molecules of Cr, Ru and Os were tested too, unless a doubt says otherwise, but are taken as open shells only where all four functionals prefer that by 8 kJ/mol or more, since exact exchange favours it. Other singlet molecules are restricted and untested. r²SCAN has no exact exchange, and usually puts barriers too low. Spin–orbit coupling is left out, but for the levels of free O, OH and halogen atoms, which are from separate first-order PBE0 runs in our DFT code.", "CCSD(T)": "On restricted Hartree–Fock orbitals with a frozen core, in def2-TZVPP, plus MP2's change on going to def2-QZVPP. It isn't extrapolated to a complete basis. Transition metals' outer s and p shells, and the d shells of Ga to Br and In to I, are correlated in these valence bases with no counterpoise correction, which overbinds their saddles and complexes (by up to 26 kJ/mol, or 39%, in a few tests in MP2).", "thermal_terms": "Ideal gases at 1 bar, of rigid rotors with unscaled harmonic vibrations, each in one conformer. The entropy of modes under about 100 cm⁻¹ is damped by Grimme's formula. All the methods share these terms.", "rates": "Transition-state theory from the free reactants over each saddle, with Eckart's tunnelling. That is in series with their meeting, as hard spheres 5 Å across, and with the products' parting, by detailed balance with such a meeting (or for a single product, with its falling apart at kT/h). They're forward rates, in the limit of high pressure, with any complex in a steady state. An error of 10 kJ/mol changes one eightfold at 300 °C. The shared entropies' error can be tenfold too, and isn't in the spread."}, "known_errors": ["Against measurements on small molecules, ωB97M-V missed three of our five marks. Its reaction enthalpies are off by 7 kJ/mol on average (8%) in 27 cases with no transition metal, which passed, and by 20 (24%) in 14 with one, which missed. Its 16 rates of abstraction are off threefold on average, which passed. Its 12 other rates are off twentyfold, and their changes between like cases by 106%, which missed. The worst are its only two of transition metals: Ti(NMe2)4 with NH3 is ten million times too slow, for no known reason, and Fe(CO)4 with H2, which changes spin, 20,000 times too fast. Its 20 activation energies are off by 7 kJ/mol (42%), which missed. In that order CCSD(T), which lacks that Ti case, is off by 6%, 16%, elevenfold, eightfold and 21%. Four more cases have no calculated rate. Nearly all the rates are of silanes and germanes, and none is of Mo, W, Ru, Rh or Ir, nor of an exchange between centres, a silylation, an addition to an oxo or a transfer of O.", "In 47 random cases with a rate, most of them small, a separate search from other random starts gave one over ten times higher in 1 (2%), by 300,000 times, and over ten times lower in 2.", "DFT refines only the potential's lowest saddle for a stage, unless that fails. "], "molecules": {"AlH(CH3)2": {"spin": "singlet", "reacting_bonds": ["Al–H 1.59 Å, order 0.94"], "charges_e": ["Al +0.55"], "dipole_D": 0.75, "symmetry_number": 2}, "(CH3)3CNH2": {"spin": "singlet", "reacting_bonds": ["H–N 1.02 Å, order 0.99"], "dipole_D": 1.29, "symmetry_number": 1}, "Al((CH3)3CNH)(CH3)2": {"spin": "singlet", "reacting_bonds": ["Al–N 1.78 Å, order 1.21"], "charges_e": ["Al +0.56"], "dipole_D": 0.59, "symmetry_number": 1}, "H2": {"spin": "singlet", "reacting_bonds": ["H–H 0.76 Å, order 1.00"], "dipole_D": 0.0, "symmetry_number": 2}}, "reaction_enthalpy_at_298_K_kJ_mol": {"ωB97M-V": -84.8, "PW6B95-D3(BJ)": -85.8, "PBE0-D3(BJ)": -80.4, "r²SCAN-D4": -90.6, "CCSD(T)": -87.8, "range": "10.2 kJ/mol, 12% of their mean size", "signs": "agree"}, "of_which_zero_point_kJ_mol": -14.5, "reaction_entropy_at_298_K_J_mol_K": -60.1, "ωB97M-V_reaction_free_energy_at_1_bar_kJ_mol": {"100 °C": -62.1, "200 °C": -56.0, "300 °C": -50.2, "400 °C": -44.5}, "paths": [{"whole_spin": "singlet", "tries": 176, "path": "The lowest found. A lower one may exist.", "stages": [{"saddle_between": "the reactants' complex and the products' complex, by descents on the potential, whose saddle is like this one", "imaginary_mode_cm-1": "1278i", "enthalpy_over_the_free_reactants_at_298_K_kJ_mol": {"ωB97M-V": 1.0, "PW6B95-D3(BJ)": -2.2, "PBE0-D3(BJ)": -12.2, "r²SCAN-D4": -21.1, "CCSD(T)": 1.9, "range": "23.0 kJ/mol, of values near zero", "signs": "too near zero to tell"}, "of_which_zero_point_kJ_mol": -3.6, "entropy_at_298_K_J_mol_K": -180.3, "parting": ["Al–H 1.85 Å, order 0.44", "H–N 1.42 Å, order 0.26"], "forming": ["Al–N 1.91 Å, order 0.75", "H–H 1.00 Å, order 0.49"], "other_bonds_between_the_two": ["Al–H 1.81 Å, order 0.24"], "charge_on_the_first_reactants_atoms_e": -0.02, "structure_Å": "Al 0.00 0.00 0.00; C 1.12 0.42 1.54; H 1.22 -0.42 2.24; H 0.73 1.28 2.12; H 2.14 0.70 1.22; C -0.55 1.34 -1.32; H -0.50 2.35 -0.88; H 0.10 1.34 -2.21; H -1.59 1.19 -1.67; H -1.51 -0.84 0.67; C -1.22 -2.03 -2.46; H -1.26 -0.94 -2.60; H -2.07 -2.33 -1.83; H -1.35 -2.50 -3.45; C 0.11 -2.46 -1.84; C 1.28 -2.02 -2.74; H 2.24 -2.30 -2.29; H 1.21 -2.49 -3.74; H 1.26 -0.93 -2.88; C 0.13 -3.98 -1.67; H 1.08 -4.31 -1.21; H 0.04 -4.49 -2.64; H -0.69 -4.31 -1.02; N 0.24 -1.82 -0.52; H -0.93 -1.53 0.22; H 0.94 -2.30 0.04"}], "lowest_complexes_found": [{"what": "the reactants' complex", "enthalpy_over_the_free_reactants_at_298_K_kJ_mol": {"ωB97M-V": -116.0, "PW6B95-D3(BJ)": -115.9, "PBE0-D3(BJ)": -119.0, "r²SCAN-D4": -119.0, "range": "3.1 kJ/mol, 3% of their mean size", "signs": "agree"}, "entropy_at_298_K_J_mol_K": -176.8, "parting": ["Al–H 1.61 Å, order 0.93", "H–N 1.02 Å, order 0.95"], "forming": ["Al–N 2.07 Å, order 0.49", "H–H 3.42 Å, order 0.00"], "charge_on_the_first_reactants_atoms_e": -0.33}]}], "rates": {"°C": [100, 200, 300, 400], "log10_rate_constant_cm3_per_molecule_and_s": {"ωB97M-V": [-15.9, -15.7, -15.6, -15.5], "PW6B95-D3(BJ)": [-15.7, -15.6, -15.5, -15.4], "PBE0-D3(BJ)": [-14.2, -14.4, -14.5, -14.5], "r²SCAN-D4": [-12.9, -13.4, -13.7, -13.8], "CCSD(T)": [-15.9, -15.8, -15.7, -15.5], "range": [3.0, 2.4, 2.0, 1.7]}, "ωB97M-V_log10_chance_per_collision": [-6.4, -6.4, -6.3, -6.2], "ωB97M-V_limited_at_300_°C_by": "a saddle", "ωB97M-V_tunnelling_factor_at_the_highest_saddle": [1.4, 1.3, 1.2, 1.1]}, "run_times": ["search over shapes, conformers and spins, with the learned potential OrbMol-v2, 4 runs (2 to 24 atoms): 12 to 135 s each on 4 vCPUs (AMD EPYC, Intel Xeon).", "ωB97X-D3(BJ) relaxations and vibrations, and single points in four functionals, in PySCF, 3 runs (2 to 16 atoms): 8 to 340 s each on 4 vCPUs (AMD EPYC).", "ωB97X-D3(BJ) relaxations and vibrations, and single points in four functionals, in PySCF (24 atoms): 1,665 s on 8 vCPUs (Intel Xeon).", "search for a reaction's path, with the learned potential OrbMol-v2, 2 runs (26 atoms): 1,033 to 1,158 s each on 16 vCPUs (AMD EPYC).", "ωB97X-D3(BJ) saddle search and vibrations, and single points in four functionals, in PySCF (26 atoms): 1,531 s on 8 vCPUs (AMD EPYC).", "ωB97X-D3(BJ) relaxation of a complex, its vibrations, and single points in four functionals, in PySCF (26 atoms): 1,608 s on 8 vCPUs (Intel Xeon).", "CCSD(T) in a triple-zeta basis, and MP2 in that and a quadruple-zeta one, in PySCF, 2 runs (24 to 26 atoms): 4,256 to 5,308 s each on 32 vCPUs (AMD EPYC).", "CCSD(T) in a triple-zeta basis, and MP2 in that and a quadruple-zeta one, in PySCF, 2 runs (2 to 10 atoms): 4 to 158 s each on 4 vCPUs (AMD EPYC).", "CCSD(T) in a triple-zeta basis, and MP2 in that and a quadruple-zeta one, in PySCF (16 atoms): 439 s on 16 vCPUs (AMD EPYC)."]}